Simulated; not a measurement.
{"reaction": "MoHCp(CO)2 + SiH4 → MoH2(SiH3)Cp(CO)2", "what": "Oxidative addition in the gas: the metal inserts into the Si–H bond of SiH4.", "abbreviations": {"Cp": "cyclopentadienyl, C5H5"}, "about": "One reaction of two uncharged molecules in the gas. The first is a precursor for atomic layer or chemical vapour deposition, a fragment of one or the product of its earlier exchanges, and the other a co-reactant, etchant, by-product or radical that it may meet. Such reactions run where doses overlap, and are only analogues of those on a surface. The reaction was listed by rule, so the same pair may react faster in another way, and its molecules may never have been made. Each is taken as a monomer, though some, such as BH3 and many of Al's, dimerise. Formulas show which atoms are joined, and no multiple bonds.", "method": {"program": "PySCF 2.15.1, in Gaussian basis sets with density fitting. Elements beyond Kr have scalar-relativistic core potentials, and lighter ones no relativity.", "search": "The learned potential OrbMol-v2 searched each molecule's shapes, conformers and spins. It sought the path from random guesses with the bonds half made, and by drawing the free molecules together, and followed each saddle down on both sides. Isomers of one complex are taken to interconvert freely.", "structures": "The lowest few forms of each molecule and the lowest path's saddles were relaxed in ωB97X-D3(BJ), in def2-TZVP with def2-SVP on C and H. So were that path's intermediates, and the reactants' complex and the deepest one where the potential binds them by over 34 kJ/mol, in one whole spin. That functional also gave the harmonic vibrations (by finite differences), the dipoles, the Mayer bond orders and the Hirshfeld charges, whose free atoms are spherical, spin-restricted Hartree–Fock ones.", "energies": "Single points on those structures in def2-TZVPD, with no counterpoise correction. ωB97M-V is the main method, and each molecule has the spin that is lowest in it. Open shells are unrestricted, and so is a singlet saddle, pair's complex or molecule with a partly filled d shell, where ωB97X-D3(BJ) finds that lower. Those states were tested for stability only in that functional, from which the others start. The d⁰ molecules of Cr, Ru and Os were tested too, unless a doubt says otherwise, but are taken as open shells only where all four functionals prefer that by 8 kJ/mol or more, since exact exchange favours it. Other singlet molecules are restricted and untested. r²SCAN has no exact exchange, and usually puts barriers too low. Spin–orbit coupling is left out, but for the levels of free O, OH and halogen atoms, which are from separate first-order PBE0 runs in our DFT code.", "thermal_terms": "Ideal gases at 1 bar, of rigid rotors with unscaled harmonic vibrations, each in one conformer. The entropy of modes under about 100 cm⁻¹ is damped by Grimme's formula. All the methods share these terms.", "rates": "Transition-state theory from the free reactants over each saddle, with Eckart's tunnelling. That is in series with their meeting, as hard spheres 5 Å across, and with the products' parting, by detailed balance with such a meeting (or for a single product, with its falling apart at kT/h). They're forward rates, in the limit of high pressure, with any complex in a steady state. An error of 10 kJ/mol changes one eightfold at 300 °C. The shared entropies' error can be tenfold too, and isn't in the spread."}, "known_errors": ["Against measurements on small molecules, ωB97M-V missed three of our five marks. Its reaction enthalpies are off by 7 kJ/mol on average (8%) in 27 cases with no transition metal, which passed, and by 20 (24%) in 14 with one, which missed. Its 16 rates of abstraction are off threefold on average, which passed. Its 12 other rates are off twentyfold, and their changes between like cases by 106%, which missed. The worst are its only two of transition metals: Ti(NMe2)4 with NH3 is ten million times too slow, for no known reason, and Fe(CO)4 with H2, which changes spin, 20,000 times too fast. Its 20 activation energies are off by 7 kJ/mol (42%), which missed. In that order CCSD(T), which lacks that Ti case, is off by 6%, 16%, elevenfold, eightfold and 21%. Four more cases have no calculated rate. Nearly all the rates are of silanes and germanes, and none is of Mo, W, Ru, Rh or Ir, nor of an exchange between centres, a silylation, an addition to an oxo or a transfer of O.", "In 47 random cases with a rate, most of them small, a separate search from other random starts gave one over ten times higher in 1 (2%), by 300,000 times, and over ten times lower in 2.", "DFT refines only the potential's lowest saddle for a stage, unless that fails. "], "molecules": {"MoHCp(CO)2": {"spin": "singlet", "other_spins_over_it_kJ_mol": {"triplet": {"ωB97M-V": 9.6, "PW6B95-D3(BJ)": 25.3, "PBE0-D3(BJ)": 18.6, "r²SCAN-D4": 17.5}}, "charges_e": ["Mo +0.36"], "dipole_D": 3.51, "symmetry_number": 1}, "SiH4": {"spin": "singlet", "reacting_bonds": ["Si–H 1.48 Å, order 0.96"], "charges_e": ["Si +0.29"], "dipole_D": 0.0, "symmetry_number": 12}, "MoH2(SiH3)Cp(CO)2": {"spin": "singlet", "reacting_bonds": ["Mo–Si 2.53 Å, order 0.74", "Mo–H 1.71 Å, order 0.60"], "charges_e": ["Mo +0.29"], "dipole_D": 4.0, "symmetry_number": 1}}, "the_parted_bond_in_the_product": "Si–H 1.92 Å, order 0.25", "reaction_enthalpy_at_298_K_kJ_mol": {"ωB97M-V": -142.1, "PW6B95-D3(BJ)": -140.9, "PBE0-D3(BJ)": -155.8, "r²SCAN-D4": -147.9, "range": "14.9 kJ/mol, 10% of their mean size", "signs": "agree"}, "of_which_zero_point_kJ_mol": 10.0, "reaction_entropy_at_298_K_J_mol_K": -154.3, "ωB97M-V_reaction_free_energy_at_1_bar_kJ_mol": {"100 °C": -84.5, "200 °C": -69.0, "300 °C": -53.8, "400 °C": -38.8}, "paths": [{"whole_spin": "singlet", "tries": 88, "path": "The lowest found. A lower one may exist.", "stages": [{"no_barrier": "On the potential the free reactants can fall together into the product with no barrier. ωB97X-D3(BJ) single points at 26 places on that approach, from +7 to -168 kJ/mol over those molecules in their lowest spins, show none over 4 kJ/mol, though one between two of them wouldn't show, and that functional and basis tend to bind more than ωB97M-V does."}]}], "rates": {"no_saddle": "The methods enter only by the reaction's free energy, so their agreement says nothing of the rate's error.", "°C": [100, 200, 300, 400], "log10_rate_constant_cm3_per_molecule_and_s": {"hard spheres": [-9.4, -9.3, -9.3, -9.3]}, "ωB97M-V_log10_chance_per_collision": [0.0, 0.0, 0.0, 0.0], "ωB97M-V_limited_at_300_°C_by": "the reactants' meeting, so this is only a ceiling, and the need to line up can make the real rate far lower"}, "doubts": ["A single product has to lose its energy in collisions, so at a reactor's low pressure the rate can be far lower, or the product may fall apart in another way."], "notes_on_the_results": {"doubts": ["In the product the parted bond is only 0.44 Å longer than it was, so some of it remains, as a bridge or as in a σ complex."]}, "run_times": ["search over shapes, conformers and spins, with the learned potential OrbMol-v2, 3 runs (5 to 21 atoms): 13 to 159 s each on 4 vCPUs (AMD EPYC, Intel Xeon).", "ωB97X-D3(BJ) relaxations and vibrations, and single points in four functionals, in PySCF, 2 runs (16 to 21 atoms): 5,032 to 6,035 s each on 8 vCPUs (AMD EPYC).", "ωB97X-D3(BJ) relaxations and vibrations, and single points in four functionals, in PySCF (5 atoms): 24 s on 4 vCPUs (AMD EPYC).", "search for a reaction's path, with the learned potential OrbMol-v2 (21 atoms): 770 s on 16 vCPUs (AMD EPYC).", "ωB97X-D3(BJ) single points along a path, in PySCF (21 atoms): 2,023 s on 8 vCPUs (AMD EPYC).", "ωB97X-D3(BJ) relaxations and vibrations, and single points in four functionals, in PySCF (21 atoms): 2,525 s on 16 vCPUs (AMD EPYC)."]}